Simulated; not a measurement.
{"title": "Diffusion of Os through Ta₄N₅, as an interstitial", "series": ["Guests in Ta₄N₅, between the sites", "Os in conducting nitrides, between the sites"], "method": "Plane-wave PAW DFT in our DFT code, in a neutral periodic cell of the ideal crystal, of fixed size, at 0 K, with no zero-point energy or spin–orbit coupling. The learned potentials PET-MAD-S 1.6 and PET-OMat-S 1.0 proposed starting structures, and give none of the values. r²SCAN relaxed them with quicker settings: a 2×2×2 k-mesh, a smearing of 0.2 eV, coarser grids, larger cores for a host's late metals, and plane waves that fade out around 390 eV. r²SCAN's energies are single points at those structures, on a 5×5×5 mesh (interpolated from a coarser one) with that cutoff at 570 eV and a search for lower electronic and magnetic states, and are extrapolated from a smearing of 0.1 eV to none. PBEsol, RPBE and optB86b-vdW gave single points on the coarse mesh, with spin only where r²SCAN has moments and with those structures stretched to each one's own lattice, and take r²SCAN's correction for the mesh. Tantalum has 13 valence electrons.", "search": "As the barrier was high, each potential first led a narrow search of its own. Since a low form had been set aside, a wider search let a displaced atom go about 6.2 Å from the guest, in place of 4.7. That one isn't kept. In the one that is, the potential found 53 forms and tried 326 paths between them. Over all the searches, r²SCAN made 105 relaxations, screened the saddles that could matter by single points, and made 84 climbing-image elastic bands, from bent starts. No saddle's vibrations were calculated. The search lets the guest push out a host atom that stays near, but adds no other defect to the ideal crystal. This is diffusion through the perfect lattice, while in a real film grain boundaries are often much faster.", "definitions": "The migration barrier is the highest saddle of the lowest path found on which the guest can travel without end, over the defect's lowest form. The highest saddle over the guest's own element is the solution energy plus the barrier. The guest comes from hexagonal close-packed Os. A relaxation volume is by how much the defect would swell the crystal at a fixed shape (which the bulk modulus also assumes), and directions are on the conventional cell's three axes.", "known_errors": "Interstitials' barriers in compounds haven't been checked against measurements. In tests, a final mesh 1.6 times as dense moved 9 barriers by 0.01 eV on average (0.4% of their size, and 0.03 eV at most), and 21 vacancies' formation energies by 0.03 eV on average (1.4% of their size, and 0.13 eV at most). Cells of twice the size moved 14 barriers by 0.09 eV on average (3.0% of their size, and 0.39 eV at most), and 12 vacancies' formation energies by 0.07 eV on average (2.3% of their size, and 0.29 eV at most). VASP in our DFT code's place moved 7 barriers by 0.01 eV on average (0.3% of their size, and 0.02 eV at most), and 4 vacancies' formation energies by 0.01 eV on average (0.3% of their size, and 0.02 eV at most). The search can miss a lower path or form. Of 53 routes that a test searched again, twice as hard and with other potentials, 4 ended with a saddle or a resting form over 0.1 eV lower, and 2 with one that much higher, by up to 23% of the barrier. ", "host": {"name": "Ta₄N₅", "structure": "rock salt with ordered vacancies on a fifth of the metal sites", "space_group": "I4/m (87)", "r²SCAN lattice constants, Å": [6.864, 6.864, 4.267], "r²SCAN bulk modulus, GPa": 311, "supercell": "135 sites, at least 12.6 Å from their images", "formation energy, eV per atom": {"r²SCAN": -1.26, "PBEsol": -1.26, "RPBE": -0.89, "optB86b-vdW": -1.26}, "r²SCAN mean Bader charges, e": {"Ta": 2.19, "N": -1.75}, "r²SCAN chemical potentials, in eV from the pure elements'": {"Ta-rich": {"Ta": 0.0, "N": -2.27}, "N-rich (where Ta vacancies cost nothing)": {"Ta": -1.96, "N": -0.7}}}, "values": {"migration barrier, eV": {"r²SCAN": 3.84, "PBEsol": 4.4, "RPBE": 3.61, "optB86b-vdW": 4.13}, "solution energy, eV": {"r²SCAN": 4.84, "PBEsol": 4.5, "RPBE": 4.96, "optB86b-vdW": 4.54}, "highest saddle over the guest's own element, eV": {"r²SCAN": 8.68, "PBEsol": 8.91, "RPBE": 8.57, "optB86b-vdW": 8.67}, "directions": "That barrier is for travel along [0 0 1] or any equivalent.", "migration barrier in all three dimensions (an upper bound), eV": {"r²SCAN": 4.14, "PBEsol": 4.71, "RPBE": 3.94, "optB86b-vdW": 4.45}, "agreement": "r²SCAN, PBEsol, RPBE and optB86b-vdW put the migration barrier from 3.61 to 4.40 eV, a spread of 21% of r²SCAN's value."}, "rates": {"about": "Each is log₁₀ of a rate in s⁻¹, as ν exp(−E/kT) with that functional's energy. ν is 3.2 THz, the frequency in a sine-shaped well of the limiting hop's r²SCAN height, length and mass. That leaves out the entropy and the number of equivalent hops, which can add two or more decades, and an error of 0.1 eV is 0.75 decades at 400 °C.", "one interstitial's passages over the highest saddle": {"100 °C": {"r²SCAN": -39.3, "PBEsol": -47.0, "RPBE": -36.2, "optB86b-vdW": -43.2}, "400 °C": {"r²SCAN": -16.2, "PBEsol": -20.5, "RPBE": -14.5, "optB86b-vdW": -18.4}, "800 °C": {"r²SCAN": -5.5, "PBEsol": -8.2, "RPBE": -4.4, "optB86b-vdW": -6.9}}}, "the lowest form, in r²SCAN": {"form": "The guest lies off the sites, 1.98 Å from the nearest.", "guest's nearest atoms' distances, Å": {"N": [2.18, 2.18, 2.18, 2.18, 2.18, 2.19]}, "guest's Bader charge, e": 0.91, "guest's Bader volume, Å³": 13.0, "guest's moment, μB": 0.0, "relaxation volume, Å³": 6.1, "atoms around the guest (x y z from it, Å)": "N -0.65 -2.07 0.15; N 2.08 -0.64 0.15; N -2.08 0.65 0.15; N 0.64 2.08 0.15; N 0.00 0.01 -2.18; N -0.01 0.01 2.19; Ta 1.95 -0.75 -2.06; Ta -0.75 -1.95 -2.06; Ta 0.75 1.96 -2.06; Ta -1.96 0.76 -2.06; Ta 1.98 -0.75 2.37; Ta -0.76 -1.98 2.37; Ta 0.75 1.99 2.37; Ta -1.99 0.76 2.37; Ta 1.56 -2.80 0.17; Ta 2.81 1.57 0.17; Ta -2.81 -1.56 0.16; Ta -1.56 2.81 0.16"}, "the highest saddle, in r²SCAN": {"on a hop in which": "an atom of Ta moves 2.93 Å", "guest's nearest atoms' distances, Å": {"N": [1.91, 1.97, 2.31]}, "guest's Bader charge, e": 0.11, "guest's Bader volume, Å³": 15.5, "guest's moment, μB": 0.0, "relaxation volume, Å³": 18.7, "atoms around the guest (x y z from it, Å)": "N -0.16 -0.50 1.84; N 0.60 1.77 -0.61; N 1.81 -1.31 -0.59; Ta -2.07 -1.19 -1.04; Ta 2.49 0.74 -0.50; Ta -2.21 0.17 1.55; Ta -1.48 2.20 -0.55; Ta 1.98 -1.18 1.53; N -2.68 0.55 -0.46; N -0.35 -0.68 -2.68; Ta -0.99 -2.44 1.43; N -0.87 -2.79 -0.68; Ta 0.29 1.36 -2.70; N 2.58 0.94 1.62; N -1.73 2.27 1.59"}, "path": {"about": "Energies here are r²SCAN's with the quicker settings, over form A, which is the lowest with the final ones. These hops can be repeated without end, and each round advances the guest by 2.13 Å along [0 0 1] on average.", "forms": {"A": {"energy, eV": 0.0, "form": "The guest lies off the sites, 1.98 Å from the nearest."}, "B": {"energy, eV": 0.5, "form": "The guest is on a site of Ta, 0.13 Å from its centre. An atom of Ta (3.2 Å from the guest) lies off the sites, 2.17 Å from an atom of N."}, "C": {"energy, eV": 1.87, "form": "The guest is on a site of Ta, 0.23 Å from its centre. Empty or shared site: Ta (3.1 Å from the guest). An atom of Ta (2.8 Å from the guest) lies off the sites, 1.98 Å from an atom of N. An atom of Ta (2.8 Å from the guest) lies off the sites, 1.98 Å from an atom of N."}, "D": {"energy, eV": 1.23, "form": "The guest is on a site of Ta, 0.1 Å from its centre. Empty or shared site: Ta (2.9 Å from the guest). An atom of Ta (2.8 Å from the guest) lies off the sites, 2.06 Å from an atom of N. An atom of Ta (3.1 Å from the guest) lies off the sites, 2.14 Å from an atom of N."}}, "hops": [{"from": "B", "to": "C", "in which": "an atom of Ta moves 2.72 Å", "top, eV": 3.75}, {"from": "C", "to": "B", "in which": "an atom of Ta moves 2.72 Å", "top, eV": 3.75}, {"from": "B", "to": "D", "in which": "an atom of Ta moves 2.93 Å", "top, eV": 3.82}, {"from": "D", "to": "D", "in which": "the guest moves 2.94 Å", "top, eV": 3.67}, {"from": "D", "to": "B", "in which": "an atom of Ta moves 2.93 Å", "top, eV": 3.82}]}, "run_times": ["r²SCAN relaxation of the perfect supercell, in our DFT code (135 atoms): 188 s on 16 vCPUs (AMD EPYC).", "r²SCAN single points at the full cutoff, on the fine mesh with a search for lower electronic states, and on the coarse mesh, in our DFT code (135 atoms): 1,738 s on 16 vCPUs (AMD EPYC 9755).", "single points in PBEsol, RPBE, optB86b-vdW, in our DFT code (135 atoms): 471 s on 8 vCPUs (Intel Xeon).", "relaxations of a reference crystal or molecule in each functional, in our DFT code, 8 runs (1 to 9 atoms): 7 to 374 s each on 8 vCPUs (AMD EPYC, Intel Xeon).", "a search for forms and paths with the learned potential PET-MAD-S 1.6, which only proposes structures, 2 runs (136 atoms): 3,007 to 3,917 s each on 8 vCPUs (Intel Xeon).", "a stretch of the search for the lowest path, which is many r²SCAN relaxations and elastic bands, in our DFT code, 3 runs (136 atoms): 1,318 to 1,956 s each on one H100.", "a search for forms and paths with the learned potential PET-OMat-S 1.0, which only proposes structures (136 atoms): 4,565 s on 8 vCPUs (Intel Xeon).", "r²SCAN single points at the full cutoff, on the fine mesh with a search for lower electronic states, and on the coarse mesh, in our DFT code, 5 runs (136 atoms): 32 to 41 s each on one H100.", "single points in PBEsol, RPBE, optB86b-vdW, in our DFT code (136 atoms): 54 s on one H100."]}